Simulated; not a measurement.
{"reaction": "WF6 + CH3 → WF5 + CH3F", "what": "Abstraction in the gas: CH3 takes F from W.", "about": "One reaction of two uncharged molecules in the gas. The first is a precursor for atomic layer or chemical vapour deposition, a fragment of one or the product of its earlier exchanges, and the other a co-reactant, etchant, by-product or radical that it may meet. Such reactions run where doses overlap, and are only analogues of those on a surface. The reaction was listed by rule, so the same pair may react faster in another way, and its molecules may never have been made. Each is taken as a monomer, though some, such as BH3 and many of Al's, dimerise. Formulas show which atoms are joined, and no multiple bonds.", "method": {"program": "PySCF 2.15.1, in Gaussian basis sets with density fitting. Elements beyond Kr have scalar-relativistic core potentials, and lighter ones no relativity.", "search": "The learned potential OrbMol-v2 searched each molecule's shapes, conformers and spins. It sought the path from random guesses with the bonds half made, and by drawing the free molecules together, and followed each saddle down on both sides. Isomers of one complex are taken to interconvert freely.", "structures": "The lowest few forms of each molecule and the lowest path's saddles were relaxed in ωB97X-D3(BJ), in def2-TZVP with def2-SVP on C and H. So were that path's intermediates, and the reactants' complex and the deepest one where the potential binds them by over 34 kJ/mol, in one whole spin. That functional also gave the harmonic vibrations (by finite differences), the dipoles, the Mayer bond orders and the Hirshfeld charges, whose free atoms are spherical, spin-restricted Hartree–Fock ones.", "energies": "Single points on those structures in def2-TZVPD, with no counterpoise correction. ωB97M-V is the main method, and each molecule has the spin that is lowest in it. Open shells are unrestricted, and so is a singlet saddle, pair's complex or molecule with a partly filled d shell, where ωB97X-D3(BJ) finds that lower. Those states were tested for stability only in that functional, from which the others start. The d⁰ molecules of Cr, Ru and Os were tested too, unless a doubt says otherwise, but are taken as open shells only where all four functionals prefer that by 8 kJ/mol or more, since exact exchange favours it. Other singlet molecules are restricted and untested. r²SCAN has no exact exchange, and usually puts barriers too low. Spin–orbit coupling is left out, but for the levels of free O, OH and halogen atoms, which are from separate first-order PBE0 runs in our DFT code.", "CCSD(T)": "On restricted Hartree–Fock orbitals with a frozen core, in def2-TZVPP, plus MP2's change on going to def2-QZVPP. It isn't extrapolated to a complete basis. Transition metals' outer s and p shells, and the d shells of Ga to Br and In to I, are correlated in these valence bases with no counterpoise correction, which overbinds their saddles and complexes (by up to 26 kJ/mol, or 39%, in a few tests in MP2).", "thermal_terms": "Ideal gases at 1 bar, of rigid rotors with unscaled harmonic vibrations, each in one conformer. The entropy of modes under about 100 cm⁻¹ is damped by Grimme's formula. All the methods share these terms.", "rates": "Transition-state theory from the free reactants over each saddle, with Eckart's tunnelling. That is in series with their meeting, as hard spheres 5 Å across, and with the products' parting, by detailed balance with such a meeting (or for a single product, with its falling apart at kT/h). They're forward rates, in the limit of high pressure, with any complex in a steady state. An error of 10 kJ/mol changes one eightfold at 300 °C. The shared entropies' error can be tenfold too, and isn't in the spread."}, "known_errors": ["Against measurements on small molecules, ωB97M-V missed three of our five marks. Its reaction enthalpies are off by 7 kJ/mol on average (8%) in 27 cases with no transition metal, which passed, and by 20 (24%) in 14 with one, which missed. Its 16 rates of abstraction are off threefold on average, which passed. Its 12 other rates are off twentyfold, and their changes between like cases by 106%, which missed. The worst are its only two of transition metals: Ti(NMe2)4 with NH3 is ten million times too slow, for no known reason, and Fe(CO)4 with H2, which changes spin, 20,000 times too fast. Its 20 activation energies are off by 7 kJ/mol (42%), which missed. In that order CCSD(T), which lacks that Ti case, is off by 6%, 16%, elevenfold, eightfold and 21%. Four more cases have no calculated rate. Nearly all the rates are of silanes and germanes, and none is of Mo, W, Ru, Rh or Ir, nor of an exchange between centres, a silylation, an addition to an oxo or a transfer of O.", "In 47 random cases with a rate, most of them small, a separate search from other random starts gave one over ten times higher in 1 (2%), by 300,000 times, and over ten times lower in 2.", "DFT refines only the potential's lowest saddle for a stage, unless that fails. "], "molecules": {"WF6": {"spin": "singlet", "reacting_bonds": ["W–F 1.84 Å, order 1.09"], "charges_e": ["W +0.99"], "dipole_D": 0.0, "symmetry_number": 24}, "CH3": {"spin": "doublet", "dipole_D": 0.0, "symmetry_number": 6}, "WF5": {"spin": "doublet", "charges_e": ["W +0.94"], "dipole_D": 0.72, "symmetry_number": 2}, "CH3F": {"spin": "singlet", "reacting_bonds": ["C–F 1.39 Å, order 0.86"], "charges_e": ["C -0.01"], "dipole_D": 1.96, "symmetry_number": 3}}, "reaction_enthalpy_at_298_K_kJ_mol": {"ωB97M-V": 24.5, "PW6B95-D3(BJ)": 27.5, "PBE0-D3(BJ)": 36.1, "r²SCAN-D4": 90.6, "CCSD(T)": 40.3, "range": "66.1 kJ/mol, 151% of their mean size", "signs": "agree"}, "of_which_zero_point_kJ_mol": 15.2, "reaction_entropy_at_298_K_J_mol_K": 49.4, "ωB97M-V_reaction_free_energy_at_1_bar_kJ_mol": {"100 °C": 6.6, "200 °C": 2.7, "300 °C": -0.6, "400 °C": -3.7}, "paths": [{"whole_spin": "doublet", "tries": 264, "path": "The lowest found. A lower one may exist.", "stages": [{"saddle_between": "the reactants' complex and the products' complex, by descents in DFT", "imaginary_mode_cm-1": "970i", "enthalpy_over_the_free_reactants_at_298_K_kJ_mol": {"ωB97M-V": 69.5, "PW6B95-D3(BJ)": 47.6, "PBE0-D3(BJ)": 55.4, "r²SCAN-D4": 48.7, "CCSD(T)": 92.9, "range": "45.3 kJ/mol, 72% of their mean size", "signs": "agree"}, "of_which_zero_point_kJ_mol": 9.7, "entropy_at_298_K_J_mol_K": -99.3, "parting": ["W–F 1.91 Å, order 0.78"], "forming": ["C–F 1.99 Å, order 0.22"], "other_bonds_between_the_two": ["W–C 3.39 Å, order 0.30"], "charge_on_the_first_reactants_atoms_e": -0.25, "spin_on_them": 0.51, "structure_Å": "W 0.00 0.00 0.00; F 1.72 0.02 0.74; F 0.04 1.85 0.07; F -0.86 -0.20 1.63; F -1.67 0.11 -0.82; F 0.84 0.15 -1.71; F 0.15 -1.83 -0.17; C 2.60 1.06 -1.89; H 2.31 2.00 -1.43; H 3.20 0.36 -1.31; H 2.62 0.99 -2.98"}], "lowest_complexes_found": [{"what": "the products' complex", "enthalpy_over_the_free_reactants_at_298_K_kJ_mol": {"ωB97M-V": -42.2, "PW6B95-D3(BJ)": -33.3, "PBE0-D3(BJ)": -19.5, "r²SCAN-D4": 25.0, "range": "67.2 kJ/mol, 224% of their mean size", "signs": "differ"}, "entropy_at_298_K_J_mol_K": -93.1, "parting": ["W–F 2.25 Å, order 0.24"], "forming": ["C–F 1.44 Å, order 0.73"], "charge_on_the_first_reactants_atoms_e": -0.26, "spin_on_them": 1.0}, {"what": "the reactants' complex", "enthalpy_over_the_free_reactants_at_298_K_kJ_mol": {"ωB97M-V": 0.5, "PW6B95-D3(BJ)": -1.0, "PBE0-D3(BJ)": -0.4, "r²SCAN-D4": -0.2, "range": "1.5 kJ/mol, of values near zero", "signs": "too near zero to tell"}, "entropy_at_298_K_J_mol_K": -69.2, "parting": ["W–F 1.83 Å, order 1.09"], "forming": ["C–F 3.30 Å, order 0.00"], "charge_on_the_first_reactants_atoms_e": -0.01, "spin_on_them": 0.03}]}], "rates": {"°C": [100, 200, 300, 400], "log10_rate_constant_cm3_per_molecule_and_s": {"ωB97M-V": [-21.1, -19.1, -17.7, -16.7], "PW6B95-D3(BJ)": [-18.1, -16.7, -15.7, -15.0], "PBE0-D3(BJ)": [-19.2, -17.5, -16.4, -15.6], "r²SCAN-D4": [-19.6, -17.3, -16.0, -15.2], "CCSD(T)": [-24.4, -21.7, -19.8, -18.5], "range": [6.3, 5.0, 4.1, 3.5]}, "ωB97M-V_log10_chance_per_collision": [-11.9, -9.9, -8.6, -7.6], "ωB97M-V_limited_at_300_°C_by": "a saddle", "ωB97M-V_tunnelling_factor_at_the_highest_saddle": [1.9, 1.5, 1.3, 1.2]}, "doubts": ["An open 5d shell has strong spin–orbit coupling, which is left out, and can move these energies by tens of kJ/mol."], "run_times": ["search over shapes, conformers and spins, with the learned potential OrbMol-v2, 4 runs (4 to 7 atoms): 13 to 21 s each on 4 vCPUs (AMD EPYC, Intel Xeon).", "ωB97X-D3(BJ) relaxations and vibrations, and single points in four functionals, in PySCF (7 atoms): 278 s on 8 vCPUs (AMD EPYC).", "ωB97X-D3(BJ) relaxations and vibrations, and single points in four functionals, in PySCF, 2 runs (4 to 5 atoms): 17 to 24 s each on 4 vCPUs (AMD EPYC).", "ωB97X-D3(BJ) relaxations and vibrations, and single points in four functionals, in PySCF (6 atoms): 508 s on 16 vCPUs (AMD EPYC).", "search for a reaction's path, with the learned potential OrbMol-v2, 2 runs (11 atoms): 212 to 330 s each on 16 vCPUs (AMD EPYC, Intel Xeon).", "ωB97X-D3(BJ) saddle search and vibrations, and single points in four functionals, in PySCF (11 atoms): 2,615 s on 8 vCPUs (AMD EPYC).", "ωB97X-D3(BJ) relaxation of a complex, its vibrations, and single points in four functionals, in PySCF, 2 runs (11 atoms): 1,336 to 1,615 s each on 8 vCPUs (AMD EPYC).", "CCSD(T) in a triple-zeta basis, and MP2 in that and a quadruple-zeta one, in PySCF (11 atoms): 11,876 s on 32 vCPUs (AMD EPYC).", "CCSD(T) in a triple-zeta basis, and MP2 in that and a quadruple-zeta one, in PySCF, 2 runs (6 to 7 atoms): 630 to 1,943 s each on 16 vCPUs (AMD EPYC, Intel Xeon).", "CCSD(T) in a triple-zeta basis, and MP2 in that and a quadruple-zeta one, in PySCF, 2 runs (4 to 5 atoms): 11 to 18 s each on 4 vCPUs (AMD EPYC)."]}